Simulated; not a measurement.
{"formula": "Cu3PTe4", "space_group": "Pmn2_1", "property": "Bader charges", "method": {"name": "r²SCAN+rVV10, with Bader's analysis of the density", "program": "our DFT code", "known_error": "In our tests on over 100 crystals, our DFT code's and VASP's mean charges of an element differed by 0.01 e in the median, and by about 0.3 e at most, in perchlorates, where our DFT code's match a calculation with all the electrons."}, "notes": ["A Bader charge is not an oxidation state: in a salt it's usually smaller, and in an alloy it also counts how the atoms share the space.", "Our own script averages the atoms' charges, and gives any maximum of the density on a bond between two like atoms of a non-metal or metalloid to those atoms.", "Electrons between the atoms, as in an electride, count as an atom's unless the density has a maximum there.", "The values leave out spin–orbit coupling.", "The remaining notes are on the crystal's structure and ground state.", "r²SCAN+rVV10 puts Cu's and Ag's filled d levels too high, so such a compound's gap is typically 0.6 to 1.1 eV too narrow, and can close."], "structure": {"cell": {"a": 8.271, "b": 7.125, "c": 6.821}, "sites": [["Cu", "2a", 0, 0.1589, 0], ["Cu", "4b", 0.2472, 0.3254, 0.4923], ["P", "2a", 0, 0.8303, 0.4975], ["Te", "2a", 0, 0.1612, 0.6259], ["Te", "2a", 0, 0.8237, 0.1251], ["Te", "4b", 0.2506, 0.6602, 0.6215]], "relaxed_in": "r²SCAN+rVV10", "starting_structure": "a guess, made by putting other elements into another crystal's structure, and relaxing or resizing it with learned potentials"}, "values": {"mean_charges_e": {"Cu": 0.19, "P": -0.22, "Te": -0.09}, "mean_basin_volumes_Å3": {"Cu": 16.5, "P": 21.5, "Te": 32.5}}, "ground_state": {"method": "r²SCAN+rVV10", "program": "our DFT code", "energy_above_hull_meV_per_atom": 61, "magnetic_order": "none"}, "run_times": {"this_property": ["Our DFT code, r²SCAN+rVV10 single point with Bader charges (16 atoms, 240 k-points): 40 s on 16 vCPUs (AMD EPYC)."]}}